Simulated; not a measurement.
{"formula": "Fr2AsOF5", "space_group": "I4mm", "property": "effective masses", "method": {"name": "r²SCAN without spin–orbit coupling or phonons, as the bare bands' conductivity masses, averaged over each edge's carriers at 300 K", "program": "The DFT code and BoltzTraP2 26.3.1"}, "notes": ["A carrier's mass is the harmonic mean over directions.", "The distance to the next band is the least at one k-point, among the states within 0.1 eV of the edge.", "Spin–orbit coupling on its heavy atoms can change the masses markedly.", "Coordinates of k are in the reciprocal axes of the conventional cell.", "The remaining notes are on the crystal's structure and ground state.", "Nearly all the compounds of Fr from which the hull is built are copies of like elements' compounds, so a missing competing phase is likelier than usual.", "The gap of a halide in r²SCAN is typically 25 to 35% too narrow, by our tests."], "caution": "Some of these results are doubtful; see the notes after them.", "values": {"electron_mass_mₑ": 0.69, "electron_density_of_states_mass_mₑ": 0.67, "effective_density_of_conduction_states_at_300_K_per_cm3": 1.4e+19, "conduction_bottom_at": "Γ", "distance_to_the_next_conduction_band_eV": 2.83, "hole_mass_mₑ": 3.5, "hole_masses_by_direction_mₑ": {"in the ab plane": 2.5, "along c": 21}, "hole_density_of_states_mass_mₑ": 11, "effective_density_of_valence_states_at_300_K_per_cm3": 8.7e+20, "valence_top_at": "zone-boundary point k = (0, 0, 1)", "distance_to_the_next_valence_band_eV": 0.0}, "structure": {"cell": {"a": 6.388, "c": 9.645}, "sites": [["Fr", "4b", 0, 0.5, 0], ["As", "2a", 0, 0, 0.2357], ["O", "2a", 0, 0, 0.0638], ["F", "2a", 0, 0, 0.4241], ["F", "8c", 0.1987, 0.1987, 0.2577]], "relaxed_in": "r²SCAN", "starting_structure": "a guess, made by putting other elements into another crystal's structure, with its cell estimated from like compounds, by learned potentials and a fit to DFT's volumes"}, "ground_state": {"method": "r²SCAN", "program": "dft", "energy_above_hull_meV_per_atom": 0, "magnetic_order": "none"}, "notes_on_the_results": {"notes": ["Two bands meet at the valence top, to within 5 meV."], "on_the_method": {"known_error": "We have no test on bands as narrow as its holes', whose masses depend strongly on the functional, and whose real carriers often hop as small polarons, while in our tests the electrons' masses of 12 semiconductors were 8% off HSE06's."}}, "run_times": {"this_property": ["r²SCAN single point with band energies, 2 runs (9 atoms, 75 k-points): 8 s (bands at 1 k-point) and 18 s (bands at 40 k-points) on 4 vCPUs (Intel Xeon).", "r²SCAN single point with band energies, 4 runs (9 atoms, 75 k-points): from 14 s to 42 s (both of those: bands at 320 k-points) on 16 vCPUs, summing to 2.0 min.", "BoltzTraP2, band interpolation and Boltzmann transport (9 atoms, 3 bands, 455 irreducible k-points): 4 s on 4 vCPUs (Intel Xeon).", "Together these used 34 vCPU-minutes."]}}